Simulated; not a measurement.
{"series": "Ordered monolayers: R = 11-aminoundecyl; bare Ni(111); 4.81 molecules per nm²", "what_changes": "the head", "about": "These values are gathered from the members' own records, and the series may have further members that aren't given here. A pair of members is compared in the methods that have both. The methods disagree on it if two put it in opposite orders, each by more than any stated margin, and it's otherwise too close to tell if one is within that margin. Signs are counted likewise. A percentage is null where the mean size is within the margin. Agreement between methods doesn't show that they're right.", "quantities": [{"quantity": "the energy of the equation, per molecule, in eV", "methods_and_checks": ["Plane-wave PAW DFT in VASP 6.6.1, at 0 K with no vibrations. rev-vdW-DF2 relaxed the structures, and r²SCAN+rVV10, optB88-vdW and BEEF-vdW are single points on those. These calculations missed our marks against measured monolayers, as their changes of work function are off by 69 to 87%, mostly too negative, and their energies are unchecked. A second, harder search of 55 random layers found a packing over 0.1 eV lower for 3 of them, by up to 0.3 eV (16%). It moved their changes of work function, which depend strongly on the packing, by about 0.14 eV (12%) on average, and by up to 1.6 eV."], "members": [{"member": "R–COOH → RCOO* + ½ H₂", "rev-vdW-DF2": -1.85, "r²SCAN+rVV10": -2.17, "optB88-vdW": -2.38, "BEEF-vdW": -1.4}, {"member": "R–PO(OH)₂ → RPO₃H* + ½ H₂", "rev-vdW-DF2": -2.43, "r²SCAN+rVV10": -2.81, "optB88-vdW": -2.95, "BEEF-vdW": -1.9}, {"member": "R–SH → RS* + ½ H₂", "rev-vdW-DF2": -2.58, "r²SCAN+rVV10": -2.77, "optB88-vdW": -2.93, "BEEF-vdW": -1.86}], "agreement": {"margin": 0.1, "all methods": {"on_each_member's_sign": {"agree": 3, "disagree": 0}, "on_each_pair's_order": {"agree": 2, "disagree": 0, "too_close_to_tell": 1}}, "r²SCAN+rVV10 against rev-vdW-DF2": {"on_each_member's_sign": {"agree": 3, "disagree": 0}, "on_each_pair's_order": {"agree": 2, "disagree": 0, "too_close_to_tell": 1}, "mean_difference": -0.297, "mean_absolute_difference_as_percent_of_the_mean_size": 13.0, "mean_absolute_difference_in_changes_between_members_as_percent_of_their_mean_size": 26.0}, "optB88-vdW against rev-vdW-DF2": {"on_each_member's_sign": {"agree": 3, "disagree": 0}, "on_each_pair's_order": {"agree": 2, "disagree": 0, "too_close_to_tell": 1}, "mean_difference": -0.467, "mean_absolute_difference_as_percent_of_the_mean_size": 20.4, "mean_absolute_difference_in_changes_between_members_as_percent_of_their_mean_size": 24.7}, "BEEF-vdW against rev-vdW-DF2": {"on_each_member's_sign": {"agree": 3, "disagree": 0}, "on_each_pair's_order": {"agree": 2, "disagree": 0, "too_close_to_tell": 1}, "mean_difference": 0.567, "mean_absolute_difference_as_percent_of_the_mean_size": 24.8, "mean_absolute_difference_in_changes_between_members_as_percent_of_their_mean_size": 37.0}}}, {"quantity": "the change of work function, in eV", "methods_and_checks": ["Plane-wave PAW DFT in VASP 6.6.1, at 0 K with no vibrations. rev-vdW-DF2 relaxed the structures, and r²SCAN+rVV10, optB88-vdW and BEEF-vdW are single points on those. These calculations missed our marks against measured monolayers, as their changes of work function are off by 69 to 87%, mostly too negative, and their energies are unchecked. A second, harder search of 55 random layers found a packing over 0.1 eV lower for 3 of them, by up to 0.3 eV (16%). It moved their changes of work function, which depend strongly on the packing, by about 0.14 eV (12%) on average, and by up to 1.6 eV."], "members": [{"member": "R–COOH → RCOO* + ½ H₂", "rev-vdW-DF2": -2.42, "r²SCAN+rVV10": -2.3, "optB88-vdW": -2.36, "BEEF-vdW": -2.18}, {"member": "R–PO(OH)₂ → RPO₃H* + ½ H₂", "rev-vdW-DF2": -1.88, "r²SCAN+rVV10": -1.8, "optB88-vdW": -1.83, "BEEF-vdW": -1.67}, {"member": "R–SH → RS* + ½ H₂", "rev-vdW-DF2": -2.39, "r²SCAN+rVV10": -2.31, "optB88-vdW": -2.33, "BEEF-vdW": -2.19}], "agreement": {"margin": 0.3, "all methods": {"on_each_member's_sign": {"agree": 3, "disagree": 0}, "on_each_pair's_order": {"agree": 2, "disagree": 0, "too_close_to_tell": 1}}, "r²SCAN+rVV10 against rev-vdW-DF2": {"on_each_member's_sign": {"agree": 3, "disagree": 0}, "on_each_pair's_order": {"agree": 2, "disagree": 0, "too_close_to_tell": 1}, "mean_difference": 0.0933, "mean_absolute_difference_as_percent_of_the_mean_size": 4.2, "mean_absolute_difference_in_changes_between_members_as_percent_of_their_mean_size": 7.4}, "optB88-vdW against rev-vdW-DF2": {"on_each_member's_sign": {"agree": 3, "disagree": 0}, "on_each_pair's_order": {"agree": 2, "disagree": 0, "too_close_to_tell": 1}, "mean_difference": 0.0567, "mean_absolute_difference_as_percent_of_the_mean_size": 2.5, "mean_absolute_difference_in_changes_between_members_as_percent_of_their_mean_size": 1.9}, "BEEF-vdW against rev-vdW-DF2": {"on_each_member's_sign": {"agree": 3, "disagree": 0}, "on_each_pair's_order": {"agree": 2, "disagree": 0, "too_close_to_tell": 1}, "mean_difference": 0.217, "mean_absolute_difference_as_percent_of_the_mean_size": 9.7, "mean_absolute_difference_in_changes_between_members_as_percent_of_their_mean_size": 7.4}}}]}